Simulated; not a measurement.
{"series": "The size of an interstitial Al in crystals with a gap, at the charge +1", "what_changes": "the host", "about": "These values are gathered from the members' own records, and the series may have further members that aren't given here. A pair of members is compared in the methods that have both. The methods disagree on it if two put it in opposite orders, each by more than any stated margin, and it's otherwise too close to tell if one is within that margin. Signs are counted likewise. A percentage is null where the mean size is within the margin. Agreement between methods doesn't show that they're right.", "quantities": [{"quantity": "the relaxation volume with the Fermi level tied to the conduction band's edge, in Å³", "methods_and_checks": ["Plane-wave PAW DFT, from supercells' stresses, with each method on its own lattice. Against measurements, and as a share of their mean size, HSE06 missed the volumes of 12 dopants in Si, Ge, GaAs and diamond by 20% on average, the pressure shifts of 16 levels in Si, Ge, GaAs and InP by 19%, and the traceless dipoles of 6 defects in Si and diamond by 26%, with every clear sign right. Most of those levels' shifts are largely the band's own. No other host was checked, and so no oxide or nitride."], "members": [{"member": "silicon", "HSE06": 9.8, "DD-r²SCAN": 9.3, "r²SCAN": 9.1}, {"member": "wurtzite AlN", "HSE06": 24.5, "DD-r²SCAN": 24.4, "r²SCAN": 24.8}, {"member": "α-Al2O3", "HSE06": 29.7, "DD-r²SCAN": 29.0, "r²SCAN": 29.7}], "agreement": {"margin": 0.7, "all methods": {"on_each_member's_sign": {"agree": 3, "disagree": 0}, "on_each_pair's_order": {"agree": 3, "disagree": 0}}, "DD-r²SCAN against HSE06": {"on_each_member's_sign": {"agree": 3, "disagree": 0}, "on_each_pair's_order": {"agree": 3, "disagree": 0}, "mean_difference": -0.433, "mean_absolute_difference_as_percent_of_the_mean_size": 2.0, "mean_absolute_difference_in_changes_between_members_as_percent_of_their_mean_size": 3.0}, "r²SCAN against HSE06": {"on_each_member's_sign": {"agree": 3, "disagree": 0}, "on_each_pair's_order": {"agree": 3, "disagree": 0}, "mean_difference": -0.133, "mean_absolute_difference_as_percent_of_the_mean_size": 1.6, "mean_absolute_difference_in_changes_between_members_as_percent_of_their_mean_size": 5.0}}}]}